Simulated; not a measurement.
{"series": "Wet etching by F⁻, with 3 further water molecules: Ge–GeH₃, with GeH₃ or OGeH₃ on the centre", "what_changes": "the number of OGeH₃ groups on the centre", "about": "These values are gathered from the members' own records, and the series may have further members that aren't given here. A pair of members is compared in the methods that have both. The methods disagree on it if two put it in opposite orders, each by more than any stated margin, and it's otherwise too close to tell if one is within that margin. Signs are counted likewise. A percentage is null where the mean size is within the margin. Agreement between methods doesn't show that they're right.", "quantities": [{"quantity": "the free-energy barrier at 25 °C, in kJ/mol, as the largest rise from the separate reactants, their complex or an intermediate", "methods_and_checks": ["Each cluster is a free molecule, whose name gives the bond that breaks after a dash, or as atoms 1 and 2 of its SMILES, and one step's rate isn't a film's etch rate. The functionals' values are def2-TZVPD single points by PySCF 2.15.1, in SMD water unless another continuum is named, on B3LYP-D4's structures, which a learned potential proposed, and with B3LYP-D4's vibrations. Any CCSD(T) is Psi4 1.11's DLPNO, with MP2's correction to the basis limit and ωB97M-V's solvation. The separate reactants are the cluster alone, and the etchant with its waters, each at 1 mol/L but for water, which is pure. Every method's barrier is along the path whose top is the lowest found by ωB97M-V, though it may start from a minimum beside that path, and every method's highest free energy is on that same path, which needn't be the lowest by the other methods. These calculations missed their check against measurements. ωB97M-V's barriers are 13 kJ/mol (17%) off on average for molecules in water, and order 49 of 53 clearly different pairs rightly, but its differences are about as far off as the measured ones are large. Against films' etch rates it's 27 kJ/mol (30%) off for Si, Ge and their compounds, and 44 (54%) too low for metals' oxides. It orders only 24 of 35 clear pairs of films rightly, and wrongly makes nitride faster than silica in dilute HF, and Ge slower than Si in H₂O₂."], "members": [{"member": "Ge(GeH₃)₃–GeH₃", "note": "Direct.", "ωB97M-V": 169.9, "PBE0-D3(BJ)": 178.3, "r²SCAN-D4": 160.7, "LC-ωPBE-D3(BJ)": 185.8, "ωB97M-V in C-PCM": 164.6}, {"member": "Ge(OGeH₃)(GeH₃)₂–GeH₃", "note": "Direct.", "ωB97M-V": 133.7, "PBE0-D3(BJ)": 143.4, "r²SCAN-D4": 121.5, "LC-ωPBE-D3(BJ)": 152.3, "ωB97M-V in C-PCM": 123.8}, {"member": "Ge(OGeH₃)₂(GeH₃)–GeH₃", "note": "Direct.", "ωB97M-V": 117.9, "PBE0-D3(BJ)": 126.0, "r²SCAN-D4": 110.2, "LC-ωPBE-D3(BJ)": 136.5, "ωB97M-V in C-PCM": 113.4}, {"member": "Ge(OGeH₃)₃–GeH₃", "note": "Associative. Its record lists a doubt.", "ωB97M-V": 130.4, "PBE0-D3(BJ)": 140.4, "r²SCAN-D4": 133.0, "LC-ωPBE-D3(BJ)": 155.0, "ωB97M-V in C-PCM": 129.6}], "agreement": {"margin": 4.0, "all methods": {"on_each_member's_sign": {"agree": 4, "disagree": 0}, "on_each_pair's_order": {"agree": 5, "disagree": 0, "too_close_to_tell": 1}}, "PBE0-D3(BJ) against ωB97M-V": {"on_each_member's_sign": {"agree": 4, "disagree": 0}, "on_each_pair's_order": {"agree": 5, "disagree": 0, "too_close_to_tell": 1}, "mean_difference": 9.05, "mean_absolute_difference_as_percent_of_the_mean_size": 6.6, "mean_absolute_difference_in_changes_between_members_as_percent_of_their_mean_size": 4.4}, "r²SCAN-D4 against ωB97M-V": {"on_each_member's_sign": {"agree": 4, "disagree": 0}, "on_each_pair's_order": {"agree": 5, "disagree": 0, "too_close_to_tell": 1}, "mean_difference": -6.63, "mean_absolute_difference_as_percent_of_the_mean_size": 5.7, "mean_absolute_difference_in_changes_between_members_as_percent_of_their_mean_size": 28.8}, "LC-ωPBE-D3(BJ) against ωB97M-V": {"on_each_member's_sign": {"agree": 4, "disagree": 0}, "on_each_pair's_order": {"agree": 5, "disagree": 0, "too_close_to_tell": 1}, "mean_difference": 19.4, "mean_absolute_difference_as_percent_of_the_mean_size": 14.1, "mean_absolute_difference_in_changes_between_members_as_percent_of_their_mean_size": 16.4}, "ωB97M-V in C-PCM against ωB97M-V": {"on_each_member's_sign": {"agree": 4, "disagree": 0}, "on_each_pair's_order": {"agree": 5, "disagree": 0, "too_close_to_tell": 1}, "mean_difference": -5.13, "mean_absolute_difference_as_percent_of_the_mean_size": 3.7, "mean_absolute_difference_in_changes_between_members_as_percent_of_their_mean_size": 17.6}}}, {"quantity": "the path's highest free energy above the separate reactants at 25 °C, in kJ/mol", "methods_and_checks": ["Each cluster is a free molecule, whose name gives the bond that breaks after a dash, or as atoms 1 and 2 of its SMILES, and one step's rate isn't a film's etch rate. The functionals' values are def2-TZVPD single points by PySCF 2.15.1, in SMD water unless another continuum is named, on B3LYP-D4's structures, which a learned potential proposed, and with B3LYP-D4's vibrations. Any CCSD(T) is Psi4 1.11's DLPNO, with MP2's correction to the basis limit and ωB97M-V's solvation. The separate reactants are the cluster alone, and the etchant with its waters, each at 1 mol/L but for water, which is pure. Every method's barrier is along the path whose top is the lowest found by ωB97M-V, though it may start from a minimum beside that path, and every method's highest free energy is on that same path, which needn't be the lowest by the other methods. These calculations missed their check against measurements. ωB97M-V's barriers are 13 kJ/mol (17%) off on average for molecules in water, and order 49 of 53 clearly different pairs rightly, but its differences are about as far off as the measured ones are large. Against films' etch rates it's 27 kJ/mol (30%) off for Si, Ge and their compounds, and 44 (54%) too low for metals' oxides. It orders only 24 of 35 clear pairs of films rightly, and wrongly makes nitride faster than silica in dilute HF, and Ge slower than Si in H₂O₂."], "members": [{"member": "Ge(GeH₃)₃–GeH₃", "ωB97M-V": 169.9, "PBE0-D3(BJ)": 178.3, "r²SCAN-D4": 160.7, "LC-ωPBE-D3(BJ)": 185.8, "ωB97M-V in C-PCM": 164.6}, {"member": "Ge(OGeH₃)(GeH₃)₂–GeH₃", "ωB97M-V": 133.7, "PBE0-D3(BJ)": 143.4, "r²SCAN-D4": 121.5, "LC-ωPBE-D3(BJ)": 152.3, "ωB97M-V in C-PCM": 123.8}, {"member": "Ge(OGeH₃)₂(GeH₃)–GeH₃", "ωB97M-V": 117.9, "PBE0-D3(BJ)": 126.0, "r²SCAN-D4": 110.2, "LC-ωPBE-D3(BJ)": 136.5, "ωB97M-V in C-PCM": 113.4}, {"member": "Ge(OGeH₃)₃–GeH₃", "ωB97M-V": 130.4, "PBE0-D3(BJ)": 140.4, "r²SCAN-D4": 133.0, "LC-ωPBE-D3(BJ)": 155.0, "ωB97M-V in C-PCM": 129.6}], "agreement": {"margin": 4.0, "all methods": {"on_each_member's_sign": {"agree": 4, "disagree": 0}, "on_each_pair's_order": {"agree": 5, "disagree": 0, "too_close_to_tell": 1}}, "PBE0-D3(BJ) against ωB97M-V": {"on_each_member's_sign": {"agree": 4, "disagree": 0}, "on_each_pair's_order": {"agree": 5, "disagree": 0, "too_close_to_tell": 1}, "mean_difference": 9.05, "mean_absolute_difference_as_percent_of_the_mean_size": 6.6, "mean_absolute_difference_in_changes_between_members_as_percent_of_their_mean_size": 4.4}, "r²SCAN-D4 against ωB97M-V": {"on_each_member's_sign": {"agree": 4, "disagree": 0}, "on_each_pair's_order": {"agree": 5, "disagree": 0, "too_close_to_tell": 1}, "mean_difference": -6.63, "mean_absolute_difference_as_percent_of_the_mean_size": 5.7, "mean_absolute_difference_in_changes_between_members_as_percent_of_their_mean_size": 28.8}, "LC-ωPBE-D3(BJ) against ωB97M-V": {"on_each_member's_sign": {"agree": 4, "disagree": 0}, "on_each_pair's_order": {"agree": 5, "disagree": 0, "too_close_to_tell": 1}, "mean_difference": 19.4, "mean_absolute_difference_as_percent_of_the_mean_size": 14.1, "mean_absolute_difference_in_changes_between_members_as_percent_of_their_mean_size": 16.4}, "ωB97M-V in C-PCM against ωB97M-V": {"on_each_member's_sign": {"agree": 4, "disagree": 0}, "on_each_pair's_order": {"agree": 5, "disagree": 0, "too_close_to_tell": 1}, "mean_difference": -5.13, "mean_absolute_difference_as_percent_of_the_mean_size": 3.7, "mean_absolute_difference_in_changes_between_members_as_percent_of_their_mean_size": 17.6}}}]}